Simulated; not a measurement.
{"series": "Selective deposition: Ta(NMe₂)₅ [pentakis(dimethylamido)tantalum] on a layer of SiMe₂(NMe₂)₂ [bis(dimethylamino)dimethylsilane] on each surface", "what_changes": "the surface", "about": "These values are gathered from the members' own records, and the series may have further members that aren't given here. A pair of members is compared in the methods that have both. The methods disagree on it if two put it in opposite orders, each by more than any stated margin, and it's otherwise too close to tell if one is within that margin. Signs are counted likewise. A percentage is null where the mean size is within the margin. Agreement between methods doesn't show that they're right.", "quantities": [{"quantity": "the whole precursor's adsorption energy on the full layer, in eV", "methods_and_checks": ["Plane-wave PAW DFT on slabs in the DFT code. Learned potentials proposed the structures, r²SCAN+rVV10 converged them, and any other method is a single point on those. Energies have no zero-point terms. Each member has the fastest of its searched reactions, by transition-state theory at 250 °C and 10 Pa, so the sort can change along the series. A product can fall back until its by-product leaves, or until a further step uses it up, which is assumed to take a second. An H atom that splits off an arriving molecule on a metal is assumed not to return. The layer is one packing in a small periodic cell, on an ideal slab, and a missing molecule repeats in every cell. A real layer has a range of gaps, and boundaries and dirt, and can spread aside to make room. A co-reactant can also change it, as by hydrolysing a silane's remaining ligands. So these numbers don't say whether a real film grows. No barrier in a layer has been checked against a measurement. Forty cases on layers were searched again, from another seed and with twice the effort. In r²SCAN+rVV10, 76 bound states moved by 0.06 eV on average (5% of the binding), and three were lower by 0.2 to 0.9 eV. 126 reactions' tops moved by 0.15 eV (13% of their mean distance from the gas's level): 12 were lower by 0.2 to 1.3 eV, and 14 higher by 0.2 to 1.0. So the fastest rate at 250 °C moved over a hundredfold on 17 of 75 faces. Both searches share their potentials and their rules for sites, and can miss the same path. These are calculated steps on ideal slabs, and no forecast of whether or where a film grows, even where the methods agree. A rule that we built on such steps called 22 of 50 published cases of selective deposition rightly (44%), where always saying “no selectivity” gets 25."], "members": [{"member": "amorphous SiO₂ with 4.1 OH per nm²", "r²SCAN+rVV10": -0.82, "rev-vdW-DF2": -0.76, "optB88-vdW": -1.15, "HSE06-D3(BJ)": -0.88, "ωB97M-V": -0.91}, {"member": "bare Ru(0001)", "r²SCAN+rVV10": -0.73, "rev-vdW-DF2": -0.61, "optB88-vdW": -0.92}, {"member": "bare W(110)", "r²SCAN+rVV10": -0.74, "rev-vdW-DF2": -0.61, "optB88-vdW": -0.91}, {"member": "methylated amorphous SiO₂ (a model of SiOCH), with 2.8 Si–CH₃ and 1.4 OH per nm²", "r²SCAN+rVV10": -0.74, "rev-vdW-DF2": -0.66, "optB88-vdW": -1.04, "HSE06-D3(BJ)": -0.84, "ωB97M-V": -0.85}]}, {"quantity": "the energy of the fastest reaction's top on the full layer, from the reactants, in eV"}, {"quantity": "the whole precursor's adsorption energy on the layer with one molecule missing, in eV", "methods_and_checks": ["Plane-wave PAW DFT on slabs in the DFT code. Learned potentials proposed the structures, r²SCAN+rVV10 converged them, and any other method is a single point on those. Energies have no zero-point terms. Each member has the fastest of its searched reactions, by transition-state theory at 250 °C and 10 Pa, so the sort can change along the series. A product can fall back until its by-product leaves, or until a further step uses it up, which is assumed to take a second. An H atom that splits off an arriving molecule on a metal is assumed not to return. The layer is one packing in a small periodic cell, on an ideal slab, and a missing molecule repeats in every cell. A real layer has a range of gaps, and boundaries and dirt, and can spread aside to make room. A co-reactant can also change it, as by hydrolysing a silane's remaining ligands. So these numbers don't say whether a real film grows. No barrier in a layer has been checked against a measurement. Forty cases on layers were searched again, from another seed and with twice the effort. In r²SCAN+rVV10, 76 bound states moved by 0.06 eV on average (5% of the binding), and three were lower by 0.2 to 0.9 eV. 126 reactions' tops moved by 0.15 eV (13% of their mean distance from the gas's level): 12 were lower by 0.2 to 1.3 eV, and 14 higher by 0.2 to 1.0. So the fastest rate at 250 °C moved over a hundredfold on 17 of 75 faces. Both searches share their potentials and their rules for sites, and can miss the same path. These are calculated steps on ideal slabs, and no forecast of whether or where a film grows, even where the methods agree. A rule that we built on such steps called 22 of 50 published cases of selective deposition rightly (44%), where always saying “no selectivity” gets 25."], "members": [{"member": "amorphous SiO₂ with 4.1 OH per nm²", "r²SCAN+rVV10": -0.85, "rev-vdW-DF2": -0.79, "optB88-vdW": -1.21, "HSE06-D3(BJ)": -0.96, "ωB97M-V": -0.97}, {"member": "bare Ru(0001)", "r²SCAN+rVV10": -1.26, "rev-vdW-DF2": -1.04, "optB88-vdW": -1.41}, {"member": "bare W(110)", "r²SCAN+rVV10": -1.23, "rev-vdW-DF2": -1.04, "optB88-vdW": -1.34}]}, {"quantity": "the energy of the fastest reaction's top on the layer with one molecule missing, from the reactants, in eV"}]}